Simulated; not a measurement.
{"subject": "a clean grain boundary", "material": "MoP (WC type)", "boundary": "(40-43) twin boundary", "method": "Plane-wave PAW DFT in our DFT code, at 0 K, without vibrations or spin–orbit coupling. The cell is a periodic bicrystal of 88 atoms, with two equivalent boundaries about 13 Å apart. r²SCAN relaxed its atoms (to 0.01 eV/Å, from a shaken start in place of the program's test for saddles) and its third vector, with the other two held at r²SCAN's bulk lattice. The boundary's energy is the bicrystal's excess over the perfect crystal, on the same k-points in the plane. The work of separation is the energy to part one boundary into two faces in the same repeat, so it has no plastic work and no larger reconstruction. The faces are as the cut leaves them, and may keep part of the boundary. r²SCAN relaxed the faces on a coarser mesh, and their energy is on the bicrystal's. The values in PBEsol and RPBE are single points on r²SCAN's structures, scaled evenly to each method's own bulk volume. The bicrystal's mesh has 72 k-points, a Gaussian smearing of 0.15 eV is extrapolated to none, and the smooth cutoff's middle is 450 eV in r²SCAN, 450 eV in PBEsol and 450 eV in RPBE. The search for lower electronic states was on for these energies.", "search": "Potentials only proposed the structures. 6,651 trials, many with annealing, varied the grains' slide and the boundary's number of atoms, in repeats of up to 2 coincidence cells, at the crystal's own composition. Most ran on the learned potential NEP89, and the learned potential PET-MAD ranked the best. The first two searches, which were independent, ended on the same energy. r²SCAN relaxed 5 candidates, and this is the lowest that ended soundly, or the simplest within 0.003 J/m² plus 0.7% of it. The cut is the weakest that the potential found among 79 flat and wavy ones.", "lab_check": "Our energies of conducting compounds' boundaries have no lab check, as we found no usable measurement.", "our_tests": "These are of samples from all our crystals. Of 62 boundaries searched again, about three times as long and from other seeds, 4 fell by 3 to 5% in energy and no other by over 1%. In 30, grains 1.7 times as thick changed the energy by 1.3% on average (at most 6.5%), and the excess volume by 0.03 Å (10% of its mean). Relaxing 13 again, with no symmetry and the program's own tolerances and test for saddles, left 12 within 0.5%, while one grain of the other transformed. On six, VASP's r²SCAN was within 3% of our DFT code's in the work of separation, and in the energy within 4%, or 0.003 J/m² for a twin of 0.02.", "doubts": ["Its work of separation is an upper bound, as a larger repeat or a further search may find a weaker cut."], "geometry": {"relation": "The upper grain is the lower one turned by 180° about the boundary's normal.", "disorientation_deg": 66, "lower_grain's_directions": {"x": "[1-210]", "y": "[30-3-8]"}, "r²SCAN_lattice_constants_A": [3.235, 3.235, 3.181], "in_series": ["twins by 180° on planes through [1-210], at 114° (twice the plane's angle to (0001))", "twins by 180° about the boundary's normal"]}, "boundary_energy_J_m2": {"r²SCAN": 1.751, "PBEsol": 1.751, "RPBE": 1.558}, "work_of_separation_J_m2": {"r²SCAN": 2.6, "PBEsol": 2.98, "RPBE": 2.11}, "agreement": "The methods agree on the sign of the boundary's energy, and span 11% of r²SCAN's value. The methods agree on the sign of the work of separation, and span 33% of r²SCAN's value.", "r²SCAN_plain_faces": {"about": "r²SCAN relaxed the perfect crystal's slab, 14 Å thick or more and in its smallest repeat, at the flat cut on this plane that the potential found weakest. Where the grains' planes differ, it's the mean of their two slabs. The work to those faces is the work of that cleaving less the boundary's energy.", "work_of_cleaving_the_perfect_crystal_J_m2": 4.35, "work_of_separation_to_those_faces_J_m2": 2.6}, "r²SCAN_form": {"about": "A bond joins unlike atoms within 3.07 Å, so any between like atoms go uncounted. An atom is disturbed if its nearest shells, of twelve or more atoms, lie, as a root mean square, over a tenth of the shortest bond from their places in either grain. A hole's radius is the distance from its middle to the nearest nucleus. Counts are for one boundary.", "excess_volume_A3_per_A2": 0.29, "repeat_in_coincidence_cells": 1, "repeat's_area_A2": 49.3, "the_boundary's_plane_is": "no mirror or glide plane", "disturbed_atoms_per_nm2": 32.4, "net_bonds_missing_per_nm2": 10.1, "bonds_cut_in_separation_per_nm2": 12.2, "shortest_distances_A": {"bicrystal": {"Mo–Mo": 2.88, "Mo–P": 2.36, "P–P": 2.19}, "bulk": {"Mo–Mo": 3.18, "Mo–P": 2.45, "P–P": 3.18}}, "roomiest_hole's_radius_A": {"bicrystal": 2.3, "bulk": 2.03}}, "r²SCAN_sites": {"about": "The 12 most disturbed of the boundary's unlike sites, and then the bulk's.", "columns": ["element", "height_over_the_boundary_A", "in_each_repeat", "bonds", "shortest_bond_A", "mean_bond_A", "voronoi_volume_A3", "bader_charge_e"], "rows": [["P", 1.0, 1, 4, 2.36, 2.43, 15.7, -0.6], ["P", 1.45, 1, 5, 2.39, 2.45, 16.0, -0.73], ["P", -0.68, 1, 5, 2.38, 2.46, 14.2, -0.64], ["Mo", -0.98, 1, 4, 2.4, 2.42, 16.7, 0.66], ["Mo", 1.71, 1, 6, 2.44, 2.49, 14.8, 0.79], ["Mo", -1.58, 1, 6, 2.44, 2.46, 14.9, 0.82], ["P", -1.0, 1, 5, 2.37, 2.46, 16.0, -0.74], ["P", 0.3, 1, 6, 2.39, 2.48, 14.7, -0.82], ["Mo", -0.66, 1, 5, 2.37, 2.38, 14.5, 0.71], ["P", -1.63, 1, 7, 2.4, 2.51, 13.5, -0.83], ["Mo", 0.48, 1, 6, 2.42, 2.53, 14.8, 0.7], ["Mo", 2.09, 1, 5, 2.42, 2.44, 16.4, 0.78], ["Mo", "bulk", null, 6, 2.45, 2.45, 14.4, 0.81], ["P", "bulk", null, 6, 2.45, 2.45, 14.4, -0.81]]}, "r²SCAN_other_forms": [{"repeat_in_coincidence_cells": 1, "boundary_energy_J_m2": 1.805, "excess_volume_A3_per_A2": 0.73}, {"repeat_in_coincidence_cells": 1, "boundary_energy_J_m2": 1.816, "excess_volume_A3_per_A2": 0.12}], "r²SCAN_structure": {"about": "The relaxed bicrystal, in Cartesian Å. One boundary lies at z = 13.15, and the other at about 0.", "cell": [[3.235, 0.0, 0.0], [-1.618, 15.251, 0.0], [0.0, 0.0, 26.294]], "atoms": ["P 1.62 14.43 0.30", "Mo 0.00 12.53 0.48", "P 1.62 3.11 1.00", "Mo 0.00 1.40 1.17", "P 0.00 7.39 1.45", "Mo 1.62 5.57 1.71", "P 1.62 11.55 1.99", "Mo 0.00 9.76 2.09", "P 1.62 0.53 2.74", "Mo 1.62 13.93 2.76", "P 0.00 4.72 3.34", "Mo 1.62 2.89 3.42", "P 1.62 8.93 3.76", "Mo 0.00 7.08 3.94", "P 0.00 13.12 4.39", "Mo 1.62 11.27 4.45", "P 0.00 2.06 5.08", "Mo 1.62 0.23 5.15", "P 1.62 6.27 5.61", "Mo 0.00 4.43 5.75", "P 0.00 10.47 6.10", "Mo 1.62 8.63 6.23", "P 1.62 14.65 6.81", "Mo 0.00 12.82 6.83", "P 1.62 3.61 7.41", "Mo 0.00 1.77 7.49", "P 0.00 7.81 7.91", "Mo 1.62 5.97 8.04", "P 1.62 12.04 8.48", "Mo 0.00 10.18 8.54", "P 1.62 0.96 9.14", "Mo 1.62 14.37 9.25", "P 0.00 5.17 9.74", "Mo 1.62 3.34 9.83", "P 1.62 9.35 10.12", "Mo 0.00 7.49 10.36", "Mo 1.62 11.69 10.87", "P 0.00 13.58 11.00", "P 0.00 2.54 11.52", "Mo 1.62 0.71 11.57", "P 1.62 6.63 12.14", "Mo 0.00 4.84 12.17", "P 0.00 10.72 12.47", "Mo 1.62 8.98 12.49", "P 0.00 0.82 13.45", "Mo 1.62 2.72 13.62", "P 0.00 12.14 14.14", "Mo 1.62 13.85 14.32", "P 1.62 7.86 14.60", "Mo 0.00 9.68 14.86", "P 0.00 3.70 15.13", "Mo 1.62 5.50 15.24", "P 0.00 14.72 15.88", "Mo 0.00 1.32 15.90", "P 1.62 10.53 16.48", "Mo 0.00 12.36 16.57", "P 0.00 6.32 16.91", "Mo 1.62 8.17 17.08", "P 1.62 2.13 17.54", "Mo 0.00 3.98 17.60", "P 1.62 13.19 18.22", "Mo 0.00 15.02 18.30", "P 0.00 8.98 18.76", "Mo 1.62 10.82 18.90", "P 1.62 4.78 19.25", "Mo 0.00 6.62 19.38", "P 0.00 0.60 19.96", "Mo 1.62 2.43 19.97", "P 0.00 11.64 20.56", "Mo 1.62 13.48 20.63", "P 1.62 7.44 21.05", "Mo 0.00 9.28 21.19", "P 0.00 3.21 21.62", "Mo 1.62 5.07 21.68", "P 0.00 14.29 22.28", "Mo 0.00 0.88 22.40", "P 1.62 10.08 22.89", "Mo 0.00 11.91 22.97", "P 0.00 5.90 23.26", "Mo 1.62 7.76 23.51", "Mo 0.00 3.56 24.02", "P 1.62 1.67 24.14", "P 1.62 12.72 24.67", "Mo 0.00 14.54 24.71", "P 0.00 8.62 25.29", "Mo 1.62 10.41 25.32", "P 1.62 4.53 25.62", "Mo 0.00 6.27 25.64"]}, "notes_on_the_results": {"doubts": ["In r²SCAN, PBEsol and RPBE the cleaved cell is spin-polarised."]}, "run_times": ["search for the boundary's low forms, on the learned potential NEP89 (in LAMMPS) and the learned potential PET-MAD, 6 runs: 882 to 1,197 s each on 16 vCPUs (AMD EPYC, Intel Xeon).", "r²SCAN relaxation of the bulk, in our DFT code (2 atoms): 25 s on 16 vCPUs (AMD EPYC).", "r²SCAN relaxation of one form of the boundary, with single points of it and of the perfect crystal, in our DFT code, 4 runs (84 to 92 atoms): 310 to 640 s each on 16 vCPUs (AMD EPYC, Intel Xeon).", "r²SCAN relaxation of one form of the boundary, with single points of it and of the perfect crystal, in our DFT code (176 atoms): 34 s on one H100.", "r²SCAN single points of the bicrystal and the perfect crystal, in our DFT code (88 atoms): 927 s on 16 vCPUs (AMD EPYC).", "search for the weakest cut, on the learned potential PET-MAD (88 atoms): 91 s on 16 vCPUs (AMD EPYC).", "r²SCAN relaxation and single point of the cleaved cell, in our DFT code, 2 runs (48 to 88 atoms): 122 to 206 s each on one H100.", "PBEsol relaxation of the bulk, in our DFT code (2 atoms): 21 s on 16 vCPUs (AMD EPYC).", "PBEsol single points of the bicrystal and the perfect crystal, in our DFT code (88 atoms): 30 s on one H100.", "PBEsol single point of the cleaved cell, in our DFT code (88 atoms): 51 s on one H100.", "RPBE relaxation of the bulk, in our DFT code (2 atoms): 25 s on 16 vCPUs (AMD EPYC).", "RPBE single points of the bicrystal and the perfect crystal, in our DFT code (88 atoms): 30 s on one H100.", "RPBE single point of the cleaved cell, in our DFT code (88 atoms): 75 s on one H100.", "r²SCAN single points of the bicrystal and the perfect crystal, in our DFT code, 2 runs (84 to 92 atoms): 60 to 93 s each on one H100.", "search for the perfect crystal's weakest flat cut, on the learned potential PET-MAD (48 atoms): 35 s on 8 vCPUs (AMD EPYC)."]}